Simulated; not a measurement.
{"material": "Im-3m Mo(110) on P4/nmm LaCuOS(001)", "family": "metals on semiconductors and insulators", "design": {"substrate": "LaCuOS", "film": "Mo", "fit": 1}, "method": "One abrupt interface between two stoichiometric slabs in vacuum, at 0 K, with the film strained to the substrate. Indices are on the axes of each space group's standard setting. Each crystal was relaxed beforehand in r²SCAN+rVV10 in VASP. The learned potential PET-MAD ranked its faces and endings, and with D3 chose the arrangement, and but for magnetic metals and some other magnets set the film's thinning and inner displacements and each slab's far face, which DFT holds as they are. r²SCAN+rVV10 in our DFT code (PAW, 480 eV, dipole correction) relaxed up to 6 Å on each side of the interface, and the same atoms of each slab alone, for up to three pairs of endings. The values are those of the pair with the highest work of separation less the cost of its two cuts, which is the potential's less what the bare slabs gain in DFT. Band edges are those of the unstrained bulk crystals in HSE06, plus any spin–orbit shift from r²SCAN in VASP, lined up by the atoms' potentials in each slab's middle, and followed to the interface along any field there.", "check_against_measurements": {"summary": "The barriers were compared with published measurements on 249 pairs, whatever face was measured and with a pair's two barriers related by its measured gap, and were 0.45 eV off for electrons and 0.53 for holes (root mean square), with the largest misses on wide gaps. Their differences between two substrates under one metal beat predicting none, though for electrons only narrowly without the gaps of over 5 eV, but those between two metals on one substrate didn't: they were 0.44 eV off against 0.38, though 70% of those measured at 0.2 eV or more had the right sign. The works were compared with those of 62 pairs, mostly from liquid drops on ceramics or glass and then raised by 28% (the median by which the solid metals' calculated surface energies exceed their liquids' measured surface tensions), and were 0.76 J/m² too high on average, most of all on nitrides, SiC and diamond, and their differences were worse than predicting none (1.04 against 0.54 J/m²). The dipole is unchecked. Where two metals' barriers were calculated to differ by 0.65 eV or more, the measured difference was typically a third of that, so a ranking of metals is the calculation's, and may not hold in real contacts. The 25 electron barriers that were calculated at 0.6 eV or less, with 1.5 eV or more for holes, were 0.5 eV too low on average. About a fifth of the library was added after this comparison: most of its magnets, ordered alloys and semimetals, every crystal of over 24 atoms, and those with Pr, Nd or a noble gas. Eleven electron barriers with those metals, seven of them Cr's, were then 0.77 eV off, or 0.43 without Cr on BN, which was 2.2 eV too low. Three more were stopped unfinished.", "properties": {"electron barrier": {"bar": "missed, with an error in a change of substrate of 0.63 eV, against a bar of 0.40 and 1.31 for predicting no change", "least_change_taken_as_resolved": "0.65 eV"}, "hole barrier": {"bar": "missed, with an error in a change of substrate of 0.80 eV, against a bar of 0.40 and 1.71 for predicting no change", "least_change_taken_as_resolved": "0.8 eV"}}, "failed": {"a barrier's change between two metals on one substrate": "an error of 0.44 eV, against a bar of 0.40 and 0.38 for predicting no change", "work of separation": "an error in a change of 1.04 J/m², against a bar of 0.45 and 0.54 for predicting no change"}}, "warnings": ["Nothing tests how far the two crystals would react in time, or whether this interface could be grown. Other faces, endings or oxygen contents can give very different values."], "caution": "Some of these results are doubtful; see the notes after them.", "substrate": {"formula": "LaCuOS", "space_group": "P4/nmm", "lattice_lengths_A": [3.965, 3.965, 8.464], "face": "(001)", "cells_in_the_ending": 1, "outer_planes_before_relaxing": "Cu, S at 1.3 Å, La at 3.0 Å (the cut goes through a plane of Cu₂, and leaves it partly filled, with Cu)", "on_the_relaxed_bare_face": "each element's outermost atom lies at a depth of 0.0 Å for Cu, 0.8 Å for S, 2.5 Å for La and 3.8 Å for O", "hse06_gap_eV": 2.86, "r2scan_rvv10_gap_without_spin_orbit_coupling_eV": 1.91, "spin_orbit_coupling_included": true, "bare_ionisation_energy_eV": 5.03, "bare_electron_affinity_eV": 2.17}, "film": {"formula": "Mo", "space_group": "Im-3m", "lattice_lengths_A": [3.149, 3.149, 3.149], "face": "(110)", "cells_in_the_ending": 1, "outer_planes_before_relaxing": "Mo, Mo at 2.2 Å", "note": "The lattice lengths are the unstrained crystal's, and the bare levels the strained film's.", "bare_work_function_eV": 4.71}, "fit": "9 cells of Mo(110) on 4 of LaCuOS(001), with [1-1-1] along [100], in 62.9 Å² and 150 atoms; the film is strained by +2.8% and −3.1% in the plane and +0.0% along its normal", "values": {"electron_barrier_eV": 1.07, "hole_barrier_eV": 1.78, "work_of_separation_J_per_m2": 2.54, "shortest_distance_across_A": 2.49, "interface_dipole_eV": 1.47}, "standard_errors": {}, "definitions": {"electron_barrier_eV": "The substrate's conduction edge less the Fermi level.", "hole_barrier_eV": "The Fermi level less the substrate's valence edge.", "work_of_separation_J_per_m2": "The energy to part the interface into two relaxed slabs, with the film still strained.", "shortest_distance_across_A": "The shortest distance between an atom of the substrate and one of the film.", "interface_dipole_eV": "How far joining raises the film's levels against the substrate's, from where a common vacuum level puts them."}, "search": ["the learned potential PET-MAD, with D3's dispersion, relaxed 32 placings, and has a work of separation of 2.71 J/m² for this one", "LaCuOS ends, before relaxing and in one cell of its face, in Cu, S at 1.3 Å, La at 3.0 Å (the cut goes through a plane of Cu₂, and leaves it partly filled, with Cu)"], "other_endings": [], "bonding": "shortest distance across 2.49 Å (Mo–Cu, the film's atom first); contacts within 1.17 times their covalent radii and 0.7 Å of both atoms' shortest: Mo–Cu 25.4 per nm² at 2.49–2.97 Å, Mo–S 9.5 per nm² at 2.54–2.64 Å", "structure": {"cell_A": [[7.929, 0.0, 0.0], [0.0, 7.929, 0.0], [0.0, 0.0, 51.2]], "symbols": "Cu S La O O La S Cu Cu S La O O La S Cu Cu S La O O La S Cu Cu S La O O La S Cu Cu S La O O La S Cu Cu S La O O La S Cu Cu S La O O La S Cu Cu S La O O La S Cu Cu S La O O La S Cu Cu S La O O La S Cu Cu S La O O La S Cu Cu S La O O La S Cu Mo Mo Mo Mo Mo Mo Mo Mo Mo Mo Mo Mo Mo Mo Mo Mo Mo Mo Mo Mo Mo Mo Mo Mo Mo Mo Mo Mo Mo Mo Mo Mo Mo Mo Mo Mo Mo Mo Mo Mo Mo Mo Mo Mo Mo Mo Mo Mo Mo Mo Mo Mo Mo Mo", "substrate_atoms": 96, "positions_from_the_learned_potential_A": [[7.92, 7.92, 6.75], [0.0, 1.97, 7.53], [1.98, 0.0, 9.28], [0.0, 0.0, 10.52], [1.98, 1.98, 10.54], [0.0, 1.98, 11.8], [1.98, 0.0, 13.39], [0.0, 0.0, 14.74], [1.98, 1.98, 14.74], [0.0, 1.98, 16.09], [1.98, 0.0, 17.71], [0.0, 0.0, 18.97], [1.98, 1.98, 18.97], [0.0, 1.98, 20.24], [1.98, 0.0, 21.86], [0.0, 0.0, 23.21], [1.98, 1.98, 23.21], [0.0, 1.98, 24.55], [1.98, 7.92, 26.1], [0.0, 0.01, 27.34], [1.98, 2.0, 27.4], [0.02, 1.93, 28.69], [1.99, 7.91, 29.9], [2.78, 1.15, 31.59], [7.92, 3.95, 6.75], [0.0, 5.94, 7.53], [1.98, 3.97, 9.28], [0.0, 3.96, 10.52], [1.98, 5.95, 10.54], [0.0, 5.95, 11.8], [1.98, 3.96, 13.39], [0.0, 3.96, 14.74], [1.98, 5.95, 14.74], [0.0, 5.95, 16.09], [1.98, 3.96, 17.71], [0.0, 3.96, 18.97], [1.98, 5.95, 18.97], [0.0, 5.95, 20.24], [1.98, 3.96, 21.86], [0.0, 3.96, 23.21], [1.98, 5.95, 23.21], [0.0, 5.95, 24.55], [1.98, 3.97, 26.17], [0.0, 3.96, 27.53], [1.99, 5.93, 27.42], [7.92, 6.0, 28.65], [2.35, 3.63, 31.48], [0.92, 6.99, 31.58], [3.96, 7.92, 6.75], [3.97, 1.97, 7.53], [5.95, 0.0, 9.28], [3.97, 0.0, 10.52], [5.95, 1.98, 10.54], [3.97, 1.98, 11.8], [5.95, 0.0, 13.39], [3.96, 0.0, 14.74], [5.95, 1.98, 14.74], [3.96, 1.98, 16.09], [5.95, 0.0, 17.71], [3.96, 0.0, 18.97], [5.95, 1.98, 18.97], [3.96, 1.98, 20.24], [5.95, 0.0, 21.86], [3.96, 0.0, 23.21], [5.95, 1.98, 23.21], [3.96, 1.98, 24.55], [5.95, 0.0, 26.11], [3.96, 7.92, 27.33], [5.96, 2.0, 27.42], [3.95, 1.92, 28.63], [5.95, 0.05, 29.88], [5.36, 1.26, 31.61], [3.96, 3.95, 6.75], [3.97, 5.94, 7.53], [5.95, 3.97, 9.28], [3.97, 3.96, 10.52], [5.95, 5.95, 10.54], [3.97, 5.95, 11.8], [5.95, 3.96, 13.39], [3.96, 3.96, 14.74], [5.95, 5.95, 14.74], [3.96, 5.95, 16.09], [5.95, 3.96, 17.71], [3.96, 3.96, 18.97], [5.95, 5.95, 18.97], [3.96, 5.95, 20.24], [5.95, 3.96, 21.86], [3.96, 3.96, 23.21], [5.95, 5.95, 23.21], [3.96, 5.95, 24.55], [5.95, 3.96, 26.17], [3.97, 3.97, 27.52], [5.94, 5.93, 27.42], [3.97, 6.0, 28.68], [6.55, 4.29, 31.49], [6.29, 6.65, 31.58], [4.5, 3.98, 44.45], [5.39, 5.3, 42.32], [4.5, 3.98, 40.1], [5.39, 5.29, 37.89], [4.5, 3.99, 35.65], [5.3, 5.28, 33.52], [5.38, 1.34, 44.45], [6.27, 2.66, 42.32], [5.39, 1.34, 40.1], [6.26, 2.67, 37.89], [5.36, 1.33, 35.66], [6.31, 2.72, 33.46], [1.86, 3.98, 44.45], [2.74, 5.3, 42.32], [1.86, 3.98, 40.1], [2.75, 5.29, 37.89], [1.85, 3.99, 35.57], [2.71, 5.26, 33.37], [2.74, 1.34, 44.45], [3.62, 2.66, 42.32], [2.74, 1.34, 40.1], [3.61, 2.67, 37.89], [2.73, 1.38, 35.66], [3.68, 2.63, 33.43], [3.62, 6.62, 44.45], [4.5, 0.01, 42.32], [3.62, 6.62, 40.1], [4.51, 0.01, 37.88], [3.64, 6.6, 35.7], [4.47, 7.86, 33.57], [7.15, 3.98, 44.45], [0.1, 5.3, 42.32], [7.15, 3.98, 40.1], [0.1, 5.29, 37.88], [7.16, 3.97, 35.64], [0.07, 5.3, 33.33], [0.1, 1.34, 44.45], [0.98, 2.66, 42.32], [0.1, 1.34, 40.1], [0.97, 2.66, 37.89], [0.07, 1.36, 35.68], [1.01, 2.68, 33.4], [0.98, 6.62, 44.45], [1.86, 0.01, 42.32], [0.98, 6.62, 40.1], [1.86, 0.01, 37.89], [1.01, 6.6, 35.67], [1.87, 7.92, 33.69], [6.27, 6.62, 44.45], [7.15, 0.01, 42.32], [6.27, 6.62, 40.1], [7.15, 0.02, 37.88], [6.31, 6.6, 35.63], [7.18, 0.1, 33.57]], "relaxed_positions_A": [[7.92, 7.92, 6.75], [0.0, 1.97, 7.53], [1.98, 0.0, 9.28], [0.0, 0.0, 10.52], [1.98, 1.98, 10.54], [0.0, 1.98, 11.8], [1.98, 0.0, 13.39], [0.0, 0.0, 14.74], [1.98, 1.98, 14.74], [0.0, 1.98, 16.09], [1.98, 0.0, 17.71], [0.0, 0.0, 18.97], [1.98, 1.98, 18.97], [0.0, 1.98, 20.24], [1.98, 0.0, 21.86], [0.0, 0.0, 23.21], [1.98, 1.98, 23.21], [0.0, 1.98, 24.55], [1.97, 7.93, 26.14], [-0.01, 0.01, 27.35], [1.96, 2.01, 27.43], [0.0, 1.93, 28.75], [1.98, 7.92, 29.92], [2.78, 1.21, 31.6], [7.92, 3.95, 6.75], [0.0, 5.94, 7.53], [1.98, 3.97, 9.28], [0.0, 3.96, 10.52], [1.98, 5.95, 10.54], [0.0, 5.95, 11.8], [1.98, 3.96, 13.39], [0.0, 3.96, 14.74], [1.98, 5.95, 14.74], [0.0, 5.95, 16.09], [1.98, 3.96, 17.71], [0.0, 3.96, 18.97], [1.98, 5.95, 18.97], [0.0, 5.95, 20.24], [1.98, 3.96, 21.86], [0.0, 3.96, 23.21], [1.98, 5.95, 23.21], [0.0, 5.95, 24.55], [1.98, 3.97, 26.2], [-0.0, 3.96, 27.55], [1.98, 5.92, 27.45], [7.91, 6.0, 28.69], [2.37, 3.61, 31.47], [1.01, 6.87, 31.59], [3.96, 7.92, 6.75], [3.97, 1.97, 7.53], [5.95, 0.0, 9.28], [3.97, 0.0, 10.52], [5.95, 1.98, 10.54], [3.97, 1.98, 11.8], [5.95, 0.0, 13.39], [3.96, 0.0, 14.74], [5.95, 1.98, 14.74], [3.96, 1.98, 16.09], [5.95, 0.0, 17.71], [3.96, 0.0, 18.97], [5.95, 1.98, 18.97], [3.96, 1.98, 20.24], [5.95, 0.0, 21.86], [3.96, 0.0, 23.21], [5.95, 1.98, 23.21], [3.96, 1.98, 24.55], [5.94, 0.0, 26.15], [3.95, 7.92, 27.34], [5.95, 2.01, 27.44], [3.94, 1.93, 28.68], [5.93, 0.03, 29.87], [5.39, 1.24, 31.62], [3.96, 3.95, 6.75], [3.97, 5.94, 7.53], [5.95, 3.97, 9.28], [3.97, 3.96, 10.52], [5.95, 5.95, 10.54], [3.97, 5.95, 11.8], [5.95, 3.96, 13.39], [3.96, 3.96, 14.74], [5.95, 5.95, 14.74], [3.96, 5.95, 16.09], [5.95, 3.96, 17.71], [3.96, 3.96, 18.97], [5.95, 5.95, 18.97], [3.96, 5.95, 20.24], [5.95, 3.96, 21.86], [3.96, 3.96, 23.21], [5.95, 5.95, 23.21], [3.96, 5.95, 24.55], [5.94, 3.96, 26.2], [3.96, 3.97, 27.55], [5.93, 5.93, 27.44], [3.95, 6.01, 28.74], [6.55, 4.3, 31.42], [6.36, 6.65, 31.59], [4.52, 3.98, 44.48], [5.4, 5.3, 42.35], [4.52, 3.98, 40.13], [5.41, 5.29, 37.9], [4.52, 3.99, 35.67], [5.33, 5.28, 33.51], [5.4, 1.34, 44.48], [6.28, 2.66, 42.35], [5.4, 1.34, 40.13], [6.27, 2.66, 37.91], [5.4, 1.32, 35.68], [6.35, 2.75, 33.43], [1.87, 3.98, 44.48], [2.76, 5.3, 42.35], [1.88, 3.98, 40.13], [2.76, 5.31, 37.92], [1.88, 3.99, 35.62], [2.73, 5.24, 33.39], [2.76, 1.34, 44.48], [3.64, 2.66, 42.35], [2.76, 1.34, 40.13], [3.63, 2.67, 37.9], [2.75, 1.36, 35.68], [3.71, 2.66, 33.45], [3.64, 6.62, 44.48], [4.52, 0.01, 42.35], [3.64, 6.62, 40.13], [4.52, 0.01, 37.9], [3.65, 6.62, 35.7], [4.47, 7.85, 33.54], [7.16, 3.98, 44.48], [0.11, 5.3, 42.35], [7.16, 3.98, 40.13], [0.12, 5.29, 37.9], [7.17, 3.98, 35.67], [0.05, 5.33, 33.39], [0.11, 1.34, 44.48], [0.99, 2.66, 42.35], [0.11, 1.34, 40.13], [0.99, 2.66, 37.91], [0.09, 1.36, 35.7], [1.04, 2.64, 33.45], [0.99, 6.62, 44.48], [1.88, 0.01, 42.35], [0.99, 6.62, 40.13], [1.87, 0.02, 37.92], [1.01, 6.61, 35.69], [1.88, 7.93, 33.67], [6.28, 6.62, 44.48], [7.16, 0.01, 42.35], [6.28, 6.62, 40.13], [7.16, 0.01, 37.91], [6.3, 6.61, 35.66], [7.2, 0.12, 33.54]], "largest_force_eV_per_A": 0.054}, "notes_on_the_results": {"known_limit": "Against measurements of liquid metals on crystals with a gap, this method's works of separation did worse than predicting no change. They are those of ideal, clean faces, and can be many times the measured ones, above all on diamond, SiC and nitrides. ", "warnings": ["LaCuOS's bare levels, and so the dipole, are those of its partly filled plane, and may be far from a real surface's. So may the line-up, where the crystals hardly bond.", "The joined cell has rearranged, moving an atom of Cu in LaCuOS by 1.3 Å, and another search could end elsewhere.", "The crystals have begun to react or mix, and the values include that. These atoms have lost at least half of their shortest bonds to their own crystal, and are bonded to the other: 2 S of LaCuOS (from Cu to Mo) and 2 Cu of LaCuOS (from S to Mo)."]}, "run_times": ["structure search with the learned potential PET-MAD and D3 (150 atoms): 205 s on 16 vCPUs (AMD EPYC).", "r²SCAN+rVV10 potentials and edges of a bulk crystal in our DFT code (8 atoms): 4 s on 16 vCPUs (AMD EPYC).", "HSE06 band edges of a bulk crystal in our DFT code (8 atoms): 9 s on 16 vCPUs (AMD EPYC).", "r²SCAN+rVV10 relaxation of a slab in our DFT code, 3 runs (54 to 150 atoms): 37 to 420 s each on 16 vCPUs (AMD EPYC, Intel Xeon).", "r²SCAN+rVV10 single point of a slab in our DFT code, 3 runs (54 to 150 atoms): 52 to 689 s each on 16 vCPUs (Intel Xeon)."]}